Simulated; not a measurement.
{"formula": "Pt3InB", "space_group": "R-3m", "property": "plasma frequency and Fermi velocity", "method": {"name": "r²SCAN", "program": "The DFT code and BoltzTraP2 26.3.1", "known_error": "In our tests on 28 metals, its plasma frequencies missed the measured ones by 13% in the median and were mostly too high, most of all in the magnets Fe and FeSn, at 1.7 and 2.6 times the measured."}, "notes": ["BoltzTraP2 interpolated the bands from 165 irreducible k-points. The sums over the Fermi surface are at 300 K, without spin–orbit coupling. The plasma frequency is Drude's, unscreened. All electrons are taken to have one mean free path λ, which isn't calculated. Correlations that make electrons heavier are left out."], "structure": {"cell": {"a": 5.508, "c": 18.316}, "sites": [["Pt", "18h", 0.1668, 0.8332, 0.4143], ["In", "6c", 0, 0, 0.1192], ["B", "6c", 0, 0, 0.3321]], "relaxed_in": "r²SCAN", "starting_structure": "a guess, made by putting other elements into another crystal's structure, and relaxing or resizing it with learned potentials"}, "values": {"plasma_frequency_eV": 5.34, "rms_fermi_velocity_1e5_m_per_s": 8.61, "resistivity_times_mean_free_path_1e-16_ohm_m2": 15.7, "lowest_plasma_frequency_eV": 4.34, "highest_plasma_frequency_eV": 6.92, "resistivity_times_mean_free_path_along_best_axis_1e-16_ohm_m2": 9.55, "resistivity_times_mean_free_path_along_worst_axis_1e-16_ohm_m2": 23.2}, "ground_state": {"method": "r²SCAN", "program": "dft", "energy_above_hull_meV_per_atom": 0, "magnetic_order": "none"}, "notes_on_the_results": {"notes": ["The plasma frequency is 4.34 eV in the ab plane and 6.92 along c, with a root mean square of 5.34. On their own k-mesh, these sums have 0.24 states per eV and atom at the Fermi level.", "The resistivity times λ is 23.2 × 10⁻¹⁶ Ω m² in the ab plane and 9.55 along c, with a harmonic mean of 15.7."]}, "run_times": {"this_property": ["r²SCAN single point with band energies (10 atoms, 320 k-points, bands at 72 k-points): 17 s on 4 vCPUs (AMD EPYC).", "r²SCAN single point with band energies, 2 runs (10 atoms, 320 k-points): 10 s (bands at 165 k-points) and 18 s (bands at 320 k-points) on 16 vCPUs (AMD EPYC).", "BoltzTraP2, band interpolation and Boltzmann transport, 2 runs (10 atoms): 11 s (6 bands, 72 irreducible k-points) and 13 s (7 bands, 165 irreducible k-points) on 4 vCPUs (AMD EPYC).", "Together these used 10 vCPU-minutes."]}}